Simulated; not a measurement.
{"formula": "Ra2AgScO4", "space_group": "P4/mmm", "property": "effective masses", "method": {"name": "r²SCAN without spin–orbit coupling or phonons, as the bare bands' conductivity masses, averaged over each edge's carriers at 300 K", "program": "The DFT code and BoltzTraP2 26.3.1", "known_error": "In our tests against HSE06 with spin–orbit coupling, r²SCAN's mean masses were 8% off for the electrons of 12 semiconductors and 13% off for the holes of nine, which were mostly too light."}, "notes": ["A carrier's mass is the harmonic mean over directions.", "The distance to the next band is the least at one k-point, among the states within 0.1 eV of the edge.", "Spin–orbit coupling on its heavy atoms can change the masses markedly.", "The remaining notes are on the crystal's structure and ground state.", "Nearly all the compounds of Ra from which the hull is built are copies of like elements' compounds, so a missing competing phase is likelier than usual.", "r²SCAN puts Cu's and Ag's filled d levels too high, so such a compound's gap is typically 0.8 to 1.5 eV too narrow, and can close."], "values": {"electron_mass_mₑ": 1.7, "electron_masses_by_direction_mₑ": {"in the ab plane": 1.9, "along c": 1.3}, "electron_density_of_states_mass_mₑ": 4.6, "effective_density_of_conduction_states_at_300_K_per_cm3": 2.5e+20, "conduction_bottom_at": "X", "distance_to_the_next_conduction_band_eV": 1.08, "hole_mass_mₑ": 1.3, "hole_masses_by_direction_mₑ": {"in the ab plane": 1.3, "along c": 1.4}, "hole_density_of_states_mass_mₑ": 2.0, "effective_density_of_valence_states_at_300_K_per_cm3": 7.3e+19, "valence_top_at": "Z", "distance_to_the_next_valence_band_eV": 0.0}, "structure": {"cell": {"a": 4.19, "c": 8.426}, "sites": [["Ag", "1a", 0, 0, 0], ["Ra", "2h", 0.5, 0.5, 0.2725], ["Sc", "1b", 0, 0, 0.5], ["O", "2e", 0, 0.5, 0.5], ["O", "2g", 0, 0, 0.2397]], "relaxed_in": "r²SCAN", "starting_structure": "a guess, made by putting other elements into another crystal's structure, with its cell estimated from like compounds, by learned potentials and a fit to DFT's volumes"}, "ground_state": {"method": "r²SCAN", "program": "dft", "energy_above_hull_meV_per_atom": 0, "magnetic_order": "none"}, "notes_on_the_results": {"notes": ["Two bands meet at the valence top, to within 5 meV."]}, "run_times": {"this_property": ["r²SCAN single point with band energies (8 atoms, 64 k-points, bands at 50 k-points): 5 s on 4 vCPUs (AMD EPYC).", "r²SCAN single point with band energies, 5 runs (8 atoms, 64 k-points): from 10 s (bands at 250 k-points) to 17 s (bands at 320 k-points) on 16 vCPUs (Intel Xeon), summing to 65 s.", "BoltzTraP2, band interpolation and Boltzmann transport (8 atoms, 5 bands, 784 irreducible k-points): 30 s on 4 vCPUs (AMD EPYC).", "Together these used 20 vCPU-minutes."]}}